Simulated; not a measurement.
{"series": "Adsorption of fluorinating gases on fluorinated anatase TiO₂(101), with 5.2 terminal F and 5.2 bridging F per nm²", "what_changes": "the gas", "about": "These values are gathered from the members' own records, and the series may have further members that aren't given here. A pair of members is compared in the methods that have both. The methods disagree on it if two put it in opposite orders, each by more than any stated margin, and it's otherwise too close to tell if one is within that margin. Signs are counted likewise. A percentage is null where the mean size is within the margin. Agreement between methods doesn't show that they're right.", "quantities": [{"quantity": "adsorption energy, in eV", "methods_and_checks": ["Plane-wave PAW DFT, with one adsorbate in a periodic slab's cell. A learned potential proposed the poses, r²SCAN+rVV10 relaxed the best, and the other functionals took its lowest structure, which they relaxed again on metals and left as it was elsewhere, so another form may be lower in them. Each value is for the lowest structure found in which the adsorbate stays whole, counted from the clean slab and the free adsorbate, and is negative for binding. A member that reacted in every start, or in effect in its lowest structure, is missing. Reactions weren't searched for and no barrier was calculated, so a member with no remark on a lower product may be only metastable too. Members can also differ in their cell, as each one's coverage shows, and unlike surfaces in their slab's thickness and in how fully they're ended."], "members": [{"member": "HF", "note": "0.9 per nm²; hydrogen-bonded; its class is unchecked against measurements", "r²SCAN+rVV10": -0.26, "rev-vdW-DF2": -0.19, "RPBE-D3": -0.18, "HSE06-D3": -0.2, "ωB97M-V": -0.22}, {"member": "F2", "note": "0.9 per nm²; no bond to the surface; the search also met a lower product of a reaction, at -0.24 eV in r²SCAN+rVV10; its class is unchecked against measurements", "r²SCAN+rVV10": -0.16, "rev-vdW-DF2": -0.08, "RPBE-D3": -0.05, "HSE06-D3": -0.07, "ωB97M-V": -0.12}, {"member": "NF3", "note": "0.9 per nm²; no bond to the surface; its class is unchecked against measurements", "r²SCAN+rVV10": -0.24, "rev-vdW-DF2": -0.14, "RPBE-D3": -0.1, "HSE06-D3": -0.16, "ωB97M-V": -0.21}, {"member": "SF6", "note": "0.9 per nm²; no bond to the surface; its class is unchecked against measurements", "r²SCAN+rVV10": -0.26, "rev-vdW-DF2": -0.16, "RPBE-D3": -0.17, "HSE06-D3": -0.24, "ωB97M-V": -0.24}, {"member": "ClF3", "note": "0.9 per nm²; no bond to the surface; its class is unchecked against measurements", "r²SCAN+rVV10": -0.34, "rev-vdW-DF2": -0.22, "RPBE-D3": -0.18, "HSE06-D3": -0.27, "ωB97M-V": -0.3}, {"member": "XeF2", "note": "0.9 per nm²; no bond to the surface; its class is unchecked against measurements", "r²SCAN+rVV10": -0.36, "rev-vdW-DF2": -0.24, "RPBE-D3": -0.22, "HSE06-D3": -0.34, "ωB97M-V": -0.36}], "agreement": {"margin": 0.05, "all methods": {"on_each_member's_sign": {"agree": 5, "disagree": 0, "too_close_to_tell": 1}, "on_each_pair's_order": {"agree": 6, "disagree": 0, "too_close_to_tell": 9}}, "rev-vdW-DF2 against r²SCAN+rVV10": {"on_each_member's_sign": {"agree": 6, "disagree": 0}, "on_each_pair's_order": {"agree": 9, "disagree": 0, "too_close_to_tell": 6}, "mean_difference": 0.0983, "mean_absolute_difference_as_percent_of_the_mean_size": 36.4, "mean_absolute_difference_in_changes_between_members_as_percent_of_their_mean_size": 28.5}, "RPBE-D3 against r²SCAN+rVV10": {"on_each_member's_sign": {"agree": 5, "disagree": 0, "too_close_to_tell": 1}, "on_each_pair's_order": {"agree": 6, "disagree": 0, "too_close_to_tell": 9}, "mean_difference": 0.12, "mean_absolute_difference_as_percent_of_the_mean_size": 44.4, "mean_absolute_difference_in_changes_between_members_as_percent_of_their_mean_size": 44.6}, "HSE06-D3 against r²SCAN+rVV10": {"on_each_member's_sign": {"agree": 6, "disagree": 0}, "on_each_pair's_order": {"agree": 10, "disagree": 0, "too_close_to_tell": 5}, "mean_difference": 0.0567, "mean_absolute_difference_as_percent_of_the_mean_size": 21.0, "mean_absolute_difference_in_changes_between_members_as_percent_of_their_mean_size": 41.5}, "ωB97M-V against r²SCAN+rVV10": {"on_each_member's_sign": {"agree": 6, "disagree": 0}, "on_each_pair's_order": {"agree": 11, "disagree": 0, "too_close_to_tell": 4}, "mean_difference": 0.0283, "mean_absolute_difference_as_percent_of_the_mean_size": 10.5, "mean_absolute_difference_in_changes_between_members_as_percent_of_their_mean_size": 20.8}}}]}